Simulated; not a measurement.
{"formula": "Ac(OH)2I", "space_group": "P2_1/m", "property": "band gap", "method": {"name": "HSE06, without phonons or spin–orbit coupling, but for the values that name the coupling", "program": "dft", "known_error": "In our tests on crystals other than halides to which it gave 4 to 6 eV, HSE06 missed 14 measured band gaps by 0.4 eV on average, nearly always too narrow, and 28 edges of absorption by as much, either way."}, "notes": ["The change that spin–orbit coupling makes to the gap is from HSE06 made self-consistent with it."], "caution": "The crystal's structure or ground state is in some doubt; see the notes after the results.", "structure": {"cell": {"a": 6.69, "b": 4.247, "c": 7.745, "beta": 114.56}, "sites": [["Ac", "2e", 0.1906, 0.25, 0.3848], ["O", "2e", 0.0687, 0.25, 0.6536], ["O", "2e", 0.604, 0.25, 0.4329], ["H", "2e", 0.1865, 0.25, 0.7801], ["H", "2e", 0.5957, 0.25, 0.305], ["I", "2e", 0.7189, 0.25, 0.9383]], "relaxed_in": "r²SCAN+rVV10", "starting_structure": "a guess, made by putting other elements into a structure that a learned potential had relaxed, and scaling its cell"}, "values": {"band_gap_eV": 4.75, "gap_type": "direct", "valence_top_at": "Γ", "conduction_bottom_at": "Γ", "least_direct_gap_eV": 4.75, "band_gap_with_spin_orbit_eV": 4.41, "least_direct_gap_with_spin_orbit_eV": 4.41}, "ground_state": {"method": "r²SCAN+rVV10", "program": "dft", "energy_above_hull_meV_per_atom": 0, "band_gap_eV": 4.19, "band_gap_with_spin_orbit_eV": 3.88, "magnetic_order": "none"}, "notes_on_the_results": {"notes": ["The remaining notes are on the crystal's structure and ground state.", "The crystal's strongest bonds, judged by their lengths, formed layers before its relaxation, and now form a three-dimensional network."]}, "run_times": {"this_property": ["HSE06 single point with band energies (12 atoms, 45 k-points, bands at 3 k-points): 33 s on 16 vCPUs (Intel Xeon).", "HSE06 single point (12 atoms, 24 k-points): 48 s on 16 vCPUs (Intel Xeon).", "HSE06+SOC single point (12 atoms, 24 k-points): 3.3 min on 32 vCPUs (Intel Xeon).", "Together these used 2.1 vCPU-hours."]}}